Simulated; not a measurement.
{"material": "Pm-3n V₃Sn(111) on P-1 Fe₃Al₂Si₃(001)", "family": "metals on semiconductors and insulators", "design": {"substrate": "Fe3Al2Si3", "film": "V3Sn", "fit": 1}, "method": "One abrupt interface between two stoichiometric slabs in vacuum, at 0 K, with the film strained to the substrate. Indices are on the axes of each space group's standard setting. Each crystal was relaxed beforehand in r²SCAN+rVV10 in VASP. The learned potential PET-MAD ranked its faces and endings, and with D3 chose the arrangement, and but for magnetic metals and some other magnets set the film's thinning and inner displacements and each slab's far face, which DFT holds as they are. r²SCAN+rVV10 in our DFT code (PAW, 480 eV, dipole correction) relaxed up to 6 Å on each side of the interface, and the same atoms of each slab alone, for up to three pairs of endings. The values are those of the pair with the highest work of separation less the cost of its two cuts, which is the potential's less what the bare slabs gain in DFT. Band edges are those of the unstrained bulk crystals in HSE06, plus any spin–orbit shift from r²SCAN in VASP, lined up by the atoms' potentials in each slab's middle, and followed to the interface along any field there.", "check_against_measurements": {"summary": "The barriers were compared with published measurements on 249 pairs, whatever face was measured and with a pair's two barriers related by its measured gap, and were 0.45 eV off for electrons and 0.53 for holes (root mean square), with the largest misses on wide gaps. Their differences between two substrates under one metal beat predicting none, though for electrons only narrowly without the gaps of over 5 eV, but those between two metals on one substrate didn't: they were 0.44 eV off against 0.38, though 70% of those measured at 0.2 eV or more had the right sign. The works were compared with those of 62 pairs, mostly from liquid drops on ceramics or glass and then raised by 28% (the median by which the solid metals' calculated surface energies exceed their liquids' measured surface tensions), and were 0.76 J/m² too high on average, most of all on nitrides, SiC and diamond, and their differences were worse than predicting none (1.04 against 0.54 J/m²). The dipole is unchecked. Where two metals' barriers were calculated to differ by 0.65 eV or more, the measured difference was typically a third of that, so a ranking of metals is the calculation's, and may not hold in real contacts. The 25 electron barriers that were calculated at 0.6 eV or less, with 1.5 eV or more for holes, were 0.5 eV too low on average. About a fifth of the library was added after this comparison: most of its magnets, ordered alloys and semimetals, every crystal of over 24 atoms, and those with Pr, Nd or a noble gas. Eleven electron barriers with those metals, seven of them Cr's, were then 0.77 eV off, or 0.43 without Cr on BN, which was 2.2 eV too low. Three more were stopped unfinished.", "properties": {"electron barrier": {"bar": "missed, with an error in a change of substrate of 0.63 eV, against a bar of 0.40 and 1.31 for predicting no change", "least_change_taken_as_resolved": "0.65 eV"}, "hole barrier": {"bar": "missed, with an error in a change of substrate of 0.80 eV, against a bar of 0.40 and 1.71 for predicting no change", "least_change_taken_as_resolved": "0.8 eV"}}, "failed": {"a barrier's change between two metals on one substrate": "an error of 0.44 eV, against a bar of 0.40 and 0.38 for predicting no change", "work of separation": "an error in a change of 1.04 J/m², against a bar of 0.45 and 0.54 for predicting no change"}}, "known_limit": "Against measurements of liquid metals on crystals with a gap, this method's works of separation did worse than predicting no change. They are those of ideal, clean faces, and can be many times the measured ones, above all on diamond, SiC and nitrides.", "warnings": ["Nothing tests how far the two crystals would react in time, or whether this interface could be grown. Other faces, endings or oxygen contents can give very different values."], "caution": "Some of these results are doubtful; see the notes after them.", "substrate": {"formula": "Fe3Al2Si3", "space_group": "P-1", "lattice_lengths_A": [4.556, 6.258, 7.379], "face": "(001)", "cells_in_the_ending": 1, "outer_planes_before_relaxing": "Al, Fe at 0.7 Å, Si at 1.1 Å, FeAl at 2.1 Å", "on_the_relaxed_bare_face": "each element's outermost atom lies at a depth of 0.0 Å for Al, 0.5 Å for Fe and 0.9 Å for Si", "hse06_gap_eV": 1.0, "r2scan_rvv10_gap_without_spin_orbit_coupling_eV": 0.41, "spin_orbit_coupling_included": false, "bare_ionisation_energy_eV": 4.73, "bare_electron_affinity_eV": 3.72}, "film": {"formula": "V3Sn", "space_group": "Pm-3n", "lattice_lengths_A": [4.928, 4.928, 4.928], "face": "(111)", "cells_in_the_ending": 1, "outer_planes_before_relaxing": "V₃, Sn at 0.7 Å, V₃ at 1.4 Å, Sn at 2.1 Å", "on_the_relaxed_bare_face": "each element's outermost atom lies at a depth of 0.0 Å for V and 0.3 Å for Sn", "note": "The lattice lengths are the unstrained crystal's, and the bare levels the strained film's.", "bare_work_function_eV": 4.03}, "fit": "2 cells of V₃Sn(111) on 3 of Fe₃Al₂Si₃(001), with [10-1] along [110], in 84.1 Å² and 264 atoms; the film is strained by +1.9% and −1.9% in the plane and +0.3% along its normal", "values": {"electron_barrier_eV": 0.79, "hole_barrier_eV": 0.21, "work_of_separation_J_per_m2": 4.64, "shortest_distance_across_A": 2.07, "interface_dipole_eV": -0.49}, "standard_errors": {"electron_barrier_eV": 0.2, "hole_barrier_eV": 0.2, "interface_dipole_eV": 0.2}, "definitions": {"electron_barrier_eV": "The substrate's conduction edge less the Fermi level.", "hole_barrier_eV": "The Fermi level less the substrate's valence edge.", "work_of_separation_J_per_m2": "The energy to part the interface into two relaxed slabs, with the film still strained.", "shortest_distance_across_A": "The shortest distance between an atom of the substrate and one of the film.", "interface_dipole_eV": "How far joining raises the film's levels against the substrate's, from where a common vacuum level puts them.", "standard_errors": "Rough allowances for tied endings, a field in a slab, charge in r²SCAN's bands or a semimetal's gap on the k-mesh. They aren't statistical, and leave out the method's own error."}, "search": ["the learned potential PET-MAD, with D3's dispersion, relaxed 32 placings of 2 pairs of endings, and has a work of separation of 5.06 J/m² for this one", "Fe₃Al₂Si₃ ends, before relaxing and in one cell of its face, in Al, Fe at 0.7 Å, Si at 1.1 Å, FeAl at 2.1 Å", "V₃Sn ends, before relaxing and in one cell of its face, in V₃, Sn at 0.7 Å, V₃ at 1.4 Å, Sn at 2.1 Å"], "other_endings": ["in the same DFT with V₃Sn ending in Sn, V₃ at 0.7 Å, Sn at 1.4 Å, V₃ at 2.1 Å, which ranks 1.18 J/m² behind: electron barrier 0.76 eV, hole barrier 0.24 eV, dipole −0.08 eV and work of separation 3.53 J/m², with a bare work function of 4.41 eV for V₃Sn and V–Fe nearest across (its joined cell's furthest atom, of Sn, moved 1.02 Å; less sure, for states deep in a bare slab's gap)"], "bonding": "shortest distance across 2.07 Å (V–Fe, the film's atom first); contacts within 1.17 times their covalent radii and 0.7 Å of both atoms' shortest: V–Fe 16.7 per nm² at 2.07–2.98 Å, V–Si 9.5 per nm² at 2.33–3.01 Å, V–Al 20.2 per nm² at 2.48–3.04 Å, Sn–Fe 2.4 per nm² at 2.63–2.73 Å, Sn–Al 2.4 per nm² at 2.81–2.91 Å", "structure": {"cell_A": [[3.4, 6.15, 0.0], [-10.267, 6.15, 0.0], [0.0, 0.0, 53.76]], "symbols": "Al Fe Si Fe Al Si Fe Si Si Fe Si Al Fe Si Fe Al Al Fe Si Fe Al Si Fe Si Si Fe Si Al Fe Si Fe Al Al Fe Si Fe Al Si Fe Si Si Fe Si Al Fe Si Fe Al Al Fe Si Fe Al Si Fe Si Si Fe Si Al Fe Si Fe Al Al Fe Si Fe Al Si Fe Si Si Fe Si Al Fe Si Fe Al Al Fe Si Fe Al Si Fe Si Si Fe Si Al Fe Si Fe Al Al Fe Si Fe Al Si Fe Si Si Fe Si Al Fe Si Fe Al Al Fe Si Fe Al Si Fe Si Si Fe Si Al Fe Si Fe Al Al Fe Si Fe Al Si Fe Si Si Fe Si Al Fe Si Fe Al Al Fe Si Fe Al Si Fe Si Si Fe Si Al Fe Si Fe Al Al Fe Si Fe Al Si Fe Si Si Fe Si Al Fe Si Fe Al Al Fe Si Fe Al Si Fe Si Si Fe Si Al Fe Si Fe Al Sn V V V Sn V V V Sn V V V Sn V V V Sn V V V Sn V V V Sn V V V Sn V V V Sn V V V Sn V V V Sn V V V Sn V V V Sn V V V Sn V V V Sn V V V Sn V V V Sn V V V Sn V V V", "substrate_atoms": 192, "positions_from_the_learned_potential_A": [[-5.11, 8.96, 6.92], [-2.84, 8.93, 7.41], [-6.36, 10.94, 7.74], [-7.4, 4.82, 8.48], [-1.92, 7.15, 8.61], [-4.09, 8.78, 9.27], [-6.38, 9.69, 9.76], [-8.63, 5.76, 10.02], [-6.36, 5.31, 10.52], [-5.17, 7.49, 10.88], [-2.86, 8.38, 11.36], [-5.21, 9.96, 11.83], [-3.0, 6.22, 12.1], [-5.22, 6.43, 12.92], [-4.01, 8.36, 13.3], [-6.54, 4.41, 13.35], [-1.73, 8.6, 14.02], [-5.41, 10.81, 14.07], [-3.05, 6.59, 14.45], [-5.27, 6.79, 15.26], [-4.2, 9.22, 15.53], [-6.54, 10.79, 16.05], [-7.65, 5.51, 16.5], [-1.93, 7.67, 16.86], [-4.21, 7.28, 17.3], [-3.05, 9.43, 17.67], [-5.31, 10.31, 18.12], [-6.5, 5.73, 18.63], [-5.43, 8.16, 18.9], [-3.09, 8.36, 19.71], [-6.44, 10.29, 20.09], [-4.41, 6.34, 20.15], [-4.16, 10.53, 20.82], [-2.13, 6.59, 20.87], [-5.48, 8.52, 21.25], [-3.14, 8.72, 22.06], [-6.63, 11.15, 22.33], [-3.26, 6.57, 22.85], [-5.52, 7.44, 23.3], [-4.36, 9.6, 23.66], [-2.08, 9.21, 24.1], [-5.48, 11.36, 24.46], [-6.58, 6.09, 24.91], [-4.37, 7.66, 25.43], [-3.3, 10.09, 25.7], [-5.52, 10.29, 26.51], [-7.71, 6.07, 26.89], [-2.29, 8.27, 26.94], [-5.43, 6.31, 27.61], [-4.56, 8.52, 27.67], [-6.75, 4.3, 28.05], [-5.56, 10.66, 28.89], [-3.35, 6.93, 29.12], [-5.68, 8.5, 29.67], [-3.41, 9.41, 30.11], [-5.65, 5.4, 30.45], [-7.94, 4.99, 30.96], [-2.16, 7.22, 31.19], [-4.38, 8.02, 31.78], [-5.44, 3.53, 32.29], [-9.23, 5.8, 32.62], [-6.51, 5.77, 33.2], [-5.65, 7.81, 33.88], [-4.59, 9.89, 33.47], [0.6, 2.81, 6.92], [-7.39, 8.93, 7.41], [-0.65, 4.8, 7.74], [1.71, 4.82, 8.48], [-6.48, 7.15, 8.61], [-8.64, 8.78, 9.27], [-0.67, 3.54, 9.76], [0.48, 5.76, 10.02], [2.76, 5.31, 10.52], [0.54, 1.34, 10.88], [-7.41, 8.38, 11.36], [0.5, 3.81, 11.83], [-7.56, 6.22, 12.1], [-9.77, 6.43, 12.92], [-8.56, 8.36, 13.3], [-7.69, 10.56, 13.35], [-6.28, 8.6, 14.02], [0.3, 4.66, 14.07], [-7.6, 6.59, 14.45], [-9.82, 6.79, 15.26], [1.51, 3.07, 15.53], [-0.83, 4.64, 16.05], [1.46, 5.51, 16.5], [-6.49, 7.67, 16.86], [-8.76, 7.28, 17.3], [-7.6, 9.43, 17.67], [0.4, 4.16, 18.12], [2.62, 5.73, 18.63], [0.28, 2.01, 18.9], [-7.65, 8.36, 19.71], [-0.73, 4.14, 20.09], [-8.97, 6.34, 20.15], [1.55, 4.38, 20.82], [-6.69, 6.59, 20.87], [0.23, 2.37, 21.25], [-7.7, 8.72, 22.06], [-0.92, 5.0, 22.33], [-7.82, 6.57, 22.85], [0.19, 1.29, 23.3], [1.35, 3.45, 23.66], [-6.64, 9.21, 24.1], [0.23, 5.21, 24.46], [2.53, 6.09, 24.91], [-8.93, 7.66, 25.43], [-7.86, 10.09, 25.7], [0.19, 4.14, 26.51], [1.4, 6.07, 26.89], [-6.84, 8.27, 26.94], [-9.99, 6.31, 27.61], [1.15, 2.37, 27.67], [2.36, 4.3, 28.05], [0.15, 4.5, 28.85], [-7.88, 6.93, 29.13], [-0.04, 2.35, 29.58], [-7.96, 9.37, 30.07], [-6.8, 11.59, 30.44], [1.19, 4.94, 30.93], [-6.76, 7.15, 31.3], [-9.06, 7.97, 31.55], [-6.88, 9.61, 32.2], [-0.03, 6.03, 32.4], [2.15, 5.66, 33.34], [-0.06, 1.96, 33.43], [-7.98, 7.78, 33.75], [-3.95, 2.81, 6.92], [-1.68, 2.78, 7.41], [-5.21, 4.8, 7.74], [-2.84, 4.82, 8.48], [-0.76, 1.0, 8.61], [-2.93, 2.63, 9.27], [-5.23, 3.54, 9.76], [-4.08, 5.76, 10.02], [-1.8, 5.31, 10.52], [-0.62, 7.49, 10.88], [-1.7, 2.23, 11.36], [-4.05, 3.81, 11.83], [1.55, 6.22, 12.1], [-0.66, 6.43, 12.92], [-2.85, 2.21, 13.3], [-1.98, 4.41, 13.35], [-0.57, 2.45, 14.02], [-4.26, 4.66, 14.07], [1.51, 6.59, 14.45], [-0.71, 6.79, 15.26], [-3.04, 3.07, 15.53], [-5.39, 4.64, 16.05], [-3.09, 5.51, 16.5], [-0.78, 1.52, 16.86], [0.35, 7.28, 17.3], [-1.89, 3.28, 17.67], [-4.15, 4.16, 18.12], [-1.94, 5.73, 18.63], [-0.87, 8.16, 18.9], [-1.94, 2.21, 19.71], [-5.28, 4.14, 20.09], [0.14, 6.34, 20.15], [-3.0, 4.38, 20.82], [2.42, 6.59, 20.87], [-0.92, 8.52, 21.25], [-1.99, 2.57, 22.06], [-5.47, 5.0, 22.33], [1.3, 6.57, 22.85], [-0.97, 7.44, 23.3], [-3.21, 3.45, 23.66], [-0.93, 3.06, 24.1], [-4.32, 5.21, 24.46], [-2.03, 6.09, 24.91], [0.19, 7.66, 25.43], [-2.15, 3.94, 25.7], [-4.37, 4.14, 26.51], [-3.16, 6.07, 26.89], [-1.13, 2.12, 26.94], [-0.88, 6.31, 27.61], [-3.4, 2.37, 27.67], [-2.2, 4.3, 28.05], [-4.42, 4.5, 28.86], [1.19, 6.91, 29.15], [-1.13, 8.5, 29.61], [-2.23, 3.25, 30.08], [-1.07, 5.44, 30.39], [-3.35, 4.97, 30.86], [-1.03, 1.03, 31.26], [-3.31, 2.03, 31.71], [-1.18, 3.68, 32.36], [-4.48, 5.9, 32.46], [-2.28, 5.89, 33.05], [-1.25, 7.95, 33.7], [-2.34, 1.56, 34.09], [-5.93, 7.46, 46.84], [-4.27, 3.35, 45.84], [-3.28, 8.09, 45.8], [-6.66, 4.84, 45.81], [-2.49, 5.43, 45.45], [-0.82, 7.59, 44.65], [-4.98, 8.99, 44.68], [-5.14, 5.87, 44.65], [-2.48, 9.54, 43.68], [-0.8, 5.46, 43.22], [-3.24, 3.92, 43.21], [-3.32, 6.94, 43.24], [-5.91, 7.5, 42.51], [-4.29, 9.56, 41.71], [-5.04, 5.0, 41.73], [-1.64, 7.96, 41.69], [-2.49, 5.47, 41.07], [-4.19, 7.51, 40.36], [-6.72, 5.97, 40.35], [-3.3, 2.9, 40.37], [-2.46, 9.55, 39.61], [-4.18, 5.49, 38.88], [-1.68, 6.98, 38.92], [-1.71, 3.95, 38.85], [-5.84, 7.55, 38.24], [-4.1, 3.45, 37.5], [-3.3, 8.05, 37.43], [-6.69, 5.05, 37.56], [-2.51, 5.53, 36.66], [-0.74, 7.55, 35.99], [-5.14, 9.09, 36.03], [-5.09, 6.14, 35.95], [-5.83, 3.54, 35.38], [-0.56, 5.47, 34.66], [-3.34, 4.03, 34.41], [-3.45, 7.28, 34.64], [0.9, 7.46, 46.84], [-7.7, 9.5, 45.84], [0.16, 1.94, 45.8], [0.17, 4.84, 45.81], [-5.92, 11.58, 45.45], [-7.66, 7.59, 44.65], [-1.54, 2.84, 44.68], [1.69, 5.87, 44.65], [0.95, 3.39, 43.68], [-7.63, 5.46, 43.22], [-6.68, 10.07, 43.21], [0.11, 0.79, 43.24], [0.93, 7.5, 42.51], [-0.85, 3.41, 41.71], [1.79, 5.0, 41.73], [-8.47, 7.96, 41.69], [-5.92, 11.62, 41.07], [-0.76, 1.36, 40.36], [0.11, 5.97, 40.35], [-6.73, 9.05, 40.37], [0.89, 3.42, 39.68], [2.5, 5.47, 39.05], [-8.43, 7.08, 39.02], [-5.03, 10.03, 39.04], [0.9, 7.52, 38.21], [-7.67, 9.51, 37.59], [0.09, 1.9, 37.59], [0.06, 4.94, 37.53], [-6.0, 11.56, 37.11], [-7.62, 7.5, 36.29], [-1.67, 2.98, 36.11], [1.71, 5.94, 36.12], [0.92, 3.38, 35.41], [-7.74, 5.53, 35.15], [-6.81, 10.25, 34.8], [0.17, 0.76, 35.07]], "relaxed_positions_A": [[-5.11, 8.96, 6.92], [-2.84, 8.93, 7.41], [-6.36, 10.94, 7.74], [-7.4, 4.82, 8.48], [-1.92, 7.15, 8.61], [-4.09, 8.78, 9.27], [-6.38, 9.69, 9.76], [-8.63, 5.76, 10.02], [-6.36, 5.31, 10.52], [-5.17, 7.49, 10.88], [-2.86, 8.38, 11.36], [-5.21, 9.96, 11.83], [-3.0, 6.22, 12.1], [-5.22, 6.43, 12.92], [-4.01, 8.36, 13.3], [-6.54, 4.41, 13.35], [-1.73, 8.6, 14.02], [-5.41, 10.81, 14.07], [-3.05, 6.59, 14.45], [-5.27, 6.79, 15.26], [-4.2, 9.22, 15.53], [-6.54, 10.79, 16.05], [-7.65, 5.51, 16.5], [-1.93, 7.67, 16.86], [-4.21, 7.28, 17.3], [-3.05, 9.43, 17.67], [-5.31, 10.31, 18.12], [-6.5, 5.73, 18.63], [-5.43, 8.16, 18.9], [-3.09, 8.36, 19.71], [-6.44, 10.29, 20.09], [-4.41, 6.34, 20.15], [-4.16, 10.53, 20.82], [-2.13, 6.59, 20.87], [-5.48, 8.52, 21.25], [-3.14, 8.72, 22.06], [-6.63, 11.15, 22.33], [-3.26, 6.57, 22.85], [-5.52, 7.44, 23.3], [-4.36, 9.6, 23.66], [-2.08, 9.21, 24.1], [-5.48, 11.36, 24.46], [-6.58, 6.09, 24.91], [-4.37, 7.66, 25.43], [-3.3, 10.09, 25.7], [-5.52, 10.29, 26.51], [-7.71, 6.07, 26.89], [-2.29, 8.27, 26.94], [-5.43, 6.31, 27.61], [-4.56, 8.52, 27.67], [-6.75, 4.3, 28.05], [-5.57, 10.66, 28.89], [-3.35, 6.94, 29.11], [-5.68, 8.51, 29.68], [-3.4, 9.39, 30.12], [-5.64, 5.38, 30.45], [-7.93, 5.0, 30.95], [-2.15, 7.19, 31.2], [-4.39, 8.0, 31.78], [-5.42, 3.5, 32.27], [-9.2, 5.78, 32.64], [-6.5, 5.74, 33.22], [-5.64, 7.77, 33.85], [-4.59, 9.85, 33.53], [0.6, 2.81, 6.92], [-7.39, 8.93, 7.41], [-0.65, 4.8, 7.74], [1.71, 4.82, 8.48], [-6.48, 7.15, 8.61], [-8.64, 8.78, 9.27], [-0.67, 3.54, 9.76], [0.48, 5.76, 10.02], [2.76, 5.31, 10.52], [0.54, 1.34, 10.88], [-7.41, 8.38, 11.36], [0.5, 3.81, 11.83], [-7.56, 6.22, 12.1], [-9.77, 6.43, 12.92], [-8.56, 8.36, 13.3], [-7.69, 10.56, 13.35], [-6.28, 8.6, 14.02], [0.3, 4.66, 14.07], [-7.6, 6.59, 14.45], [-9.82, 6.79, 15.26], [1.51, 3.07, 15.53], [-0.83, 4.64, 16.05], [1.46, 5.51, 16.5], [-6.49, 7.67, 16.86], [-8.76, 7.28, 17.3], [-7.6, 9.43, 17.67], [0.4, 4.16, 18.12], [2.62, 5.73, 18.63], [0.28, 2.01, 18.9], [-7.65, 8.36, 19.71], [-0.73, 4.14, 20.09], [-8.97, 6.34, 20.15], [1.55, 4.38, 20.82], [-6.69, 6.59, 20.87], [0.23, 2.37, 21.25], [-7.7, 8.72, 22.06], [-0.92, 5.0, 22.33], [-7.82, 6.57, 22.85], [0.19, 1.29, 23.3], [1.35, 3.45, 23.66], [-6.64, 9.21, 24.1], [0.23, 5.21, 24.46], [2.53, 6.09, 24.91], [-8.93, 7.66, 25.43], [-7.86, 10.09, 25.7], [0.19, 4.14, 26.51], [1.4, 6.07, 26.89], [-6.84, 8.27, 26.94], [-9.99, 6.31, 27.61], [1.15, 2.37, 27.67], [2.36, 4.3, 28.05], [0.15, 4.49, 28.85], [-7.89, 6.92, 29.14], [-0.03, 2.35, 29.6], [-7.95, 9.36, 30.07], [-6.81, 11.55, 30.49], [1.19, 4.94, 30.93], [-6.76, 7.13, 31.32], [-9.09, 7.96, 31.58], [-6.88, 9.57, 32.24], [-0.02, 5.97, 32.46], [2.15, 5.6, 33.37], [-0.06, 2.03, 33.5], [-7.98, 7.78, 33.8], [-3.95, 2.81, 6.92], [-1.68, 2.78, 7.41], [-5.21, 4.8, 7.74], [-2.84, 4.82, 8.48], [-0.76, 1.0, 8.61], [-2.93, 2.63, 9.27], [-5.23, 3.54, 9.76], [-4.08, 5.76, 10.02], [-1.8, 5.31, 10.52], [-0.62, 7.49, 10.88], [-1.7, 2.23, 11.36], [-4.05, 3.81, 11.83], [1.55, 6.22, 12.1], [-0.66, 6.43, 12.92], [-2.85, 2.21, 13.3], [-1.98, 4.41, 13.35], [-0.57, 2.45, 14.02], [-4.26, 4.66, 14.07], [1.51, 6.59, 14.45], [-0.71, 6.79, 15.26], [-3.04, 3.07, 15.53], [-5.39, 4.64, 16.05], [-3.09, 5.51, 16.5], [-0.78, 1.52, 16.86], [0.35, 7.28, 17.3], [-1.89, 3.28, 17.67], [-4.15, 4.16, 18.12], [-1.94, 5.73, 18.63], [-0.87, 8.16, 18.9], [-1.94, 2.21, 19.71], [-5.28, 4.14, 20.09], [0.14, 6.34, 20.15], [-3.0, 4.38, 20.82], [2.42, 6.59, 20.87], [-0.92, 8.52, 21.25], [-1.99, 2.57, 22.06], [-5.47, 5.0, 22.33], [1.3, 6.57, 22.85], [-0.97, 7.44, 23.3], [-3.21, 3.45, 23.66], [-0.93, 3.06, 24.1], [-4.32, 5.21, 24.46], [-2.03, 6.09, 24.91], [0.19, 7.66, 25.43], [-2.15, 3.94, 25.7], [-4.37, 4.14, 26.51], [-3.16, 6.07, 26.89], [-1.13, 2.12, 26.94], [-0.88, 6.31, 27.61], [-3.4, 2.37, 27.67], [-2.2, 4.3, 28.05], [-4.42, 4.5, 28.84], [1.2, 6.91, 29.15], [-1.13, 8.51, 29.62], [-2.24, 3.24, 30.06], [-1.06, 5.4, 30.42], [-3.34, 5.0, 30.83], [-1.04, 1.03, 31.28], [-3.32, 1.95, 31.7], [-1.3, 3.63, 32.36], [-4.49, 5.87, 32.43], [-2.3, 5.88, 33.09], [-1.25, 7.94, 33.71], [-2.35, 1.51, 34.11], [-5.9, 7.42, 46.94], [-4.24, 3.31, 45.93], [-3.24, 8.05, 45.9], [-6.63, 4.8, 45.91], [-2.45, 5.39, 45.55], [-0.79, 7.55, 44.74], [-4.94, 8.95, 44.77], [-5.11, 5.83, 44.74], [-2.45, 9.49, 43.77], [-0.76, 5.42, 43.32], [-3.21, 3.87, 43.3], [-3.29, 6.9, 43.34], [-5.87, 7.45, 42.61], [-4.25, 9.52, 41.81], [-5.01, 4.96, 41.82], [-1.61, 7.91, 41.79], [-2.45, 5.42, 41.17], [-4.16, 7.47, 40.46], [-6.69, 5.93, 40.44], [-3.27, 2.86, 40.47], [-2.42, 9.52, 39.7], [-4.12, 5.45, 38.96], [-1.66, 6.95, 38.99], [-1.69, 3.92, 38.94], [-5.8, 7.5, 38.34], [-4.05, 3.4, 37.55], [-3.27, 8.01, 37.51], [-6.7, 5.0, 37.63], [-2.48, 5.5, 36.7], [-0.72, 7.53, 36.06], [-5.11, 9.07, 36.12], [-5.09, 6.11, 36.04], [-5.82, 3.51, 35.47], [-0.55, 5.43, 34.69], [-3.35, 4.0, 34.43], [-3.48, 7.26, 34.69], [0.93, 7.42, 46.94], [-7.67, 9.46, 45.93], [0.19, 1.9, 45.9], [0.21, 4.8, 45.91], [-5.89, 11.54, 45.55], [-7.62, 7.55, 44.74], [-1.51, 2.8, 44.77], [1.72, 5.83, 44.74], [0.98, 3.34, 43.77], [-7.6, 5.42, 43.32], [-6.64, 10.02, 43.3], [0.14, 0.75, 43.34], [0.96, 7.45, 42.61], [-0.82, 3.37, 41.81], [1.82, 4.96, 41.82], [-8.44, 7.91, 41.79], [-5.89, 11.57, 41.17], [-0.72, 1.32, 40.46], [0.15, 5.93, 40.44], [-6.7, 9.01, 40.47], [0.92, 3.38, 39.76], [2.52, 5.45, 39.13], [-8.41, 7.04, 39.09], [-5.01, 9.99, 39.1], [0.92, 7.49, 38.31], [-7.61, 9.46, 37.68], [0.1, 1.85, 37.66], [0.1, 4.96, 37.63], [-5.98, 11.54, 37.16], [-7.6, 7.47, 36.38], [-1.69, 2.92, 36.16], [1.72, 5.91, 36.17], [0.92, 3.35, 35.55], [-7.71, 5.51, 35.2], [-6.81, 10.23, 34.84], [0.18, 0.74, 35.1]], "largest_force_eV_per_A": 0.073}, "notes_on_the_results": {"warnings": ["Alone, the slab of Fe₃Al₂Si₃ has states deep in its gap, as a face that isn't fully reconstructed does. Its bare levels, the dipole and the work may therefore be far from a real surface's, and so may the line-up where the crystals hardly bond.", "The Fermi level has reached r²SCAN's own valence band, whose carriers hold it back, so the barriers are less sure. The edges are read just behind the relaxed atoms.", "The joined cell has rearranged, moving an atom of Al in Fe₃Al₂Si₃ by 2.2 Å, and another search could end elsewhere."]}, "run_times": ["structure search with the learned potential PET-MAD and D3 (264 atoms): 843 s on 16 vCPUs (AMD EPYC).", "r²SCAN+rVV10 potentials and edges of a bulk crystal in our DFT code (16 atoms): 7 s on 16 vCPUs (AMD EPYC).", "HSE06 band edges of a bulk crystal in our DFT code (16 atoms): 9 s on 16 vCPUs (AMD EPYC).", "r²SCAN+rVV10 relaxation of a slab in our DFT code, 5 runs (72 to 264 atoms): 156 to 1,175 s each on 16 vCPUs (AMD EPYC, Intel Xeon).", "r²SCAN+rVV10 single point of a slab in our DFT code, 2 runs (264 atoms): 600 to 664 s each on 60 vCPUs (Intel Xeon).", "r²SCAN+rVV10 single point of a slab in our DFT code, 3 runs (72 to 192 atoms): 126 to 448 s each on 16 vCPUs (AMD EPYC, Intel Xeon)."]}